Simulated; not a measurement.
{"formula": "RbRa2AtO6", "space_group": "R-3", "property": "band gap", "method": {"name": "HSE06, without phonons or spin–orbit coupling, but for the values that name the coupling", "program": "dft", "known_error": "In our tests on 150 semiconductors to which it gave 1 to 4 eV, HSE06 missed the measured gap by 0.3 eV on average, and was up to about 1 eV too narrow in ionic ones."}, "notes": ["The change that spin–orbit coupling makes to the gap is from HSE06 made self-consistent with it.", "Coordinates of k are in the reciprocal axes of the conventional cell.", "The remaining notes are on the crystal's structure and ground state.", "Nearly all the compounds of At and Ra from which the hull is built are copies of like elements' compounds, so a missing competing phase is likelier than usual.", "Spin–orbit coupling, left out unless a result names it, is strong in At. In our r²SCAN tests it raised four astatides' formation energies by 0.2 eV per At atom, lowered KAtF₄'s by as much, and narrowed the astatides' gaps by up to 0.9 eV."], "structure": {"cell": {"a": 6.572, "c": 15.178}, "sites": [["Rb", "3a", 0, 0, 0], ["Ra", "6c", 0, 0, 0.2548], ["At", "3b", 0, 0, 0.5], ["O", "18f", 0.0554, 0.2708, 0.5764]], "relaxed_in": "r²SCAN", "starting_structure": "a guess, made by putting other elements into another crystal's structure, with its cell estimated from like compounds, by learned potentials and a fit to DFT's volumes"}, "values": {"band_gap_eV": 2.95, "gap_type": "indirect", "valence_top_at": "zone-boundary point k = (0.5, 0, 0.5)", "conduction_bottom_at": "Γ", "least_direct_gap_eV": 3.33, "least_direct_gap_at": "Γ", "band_gap_with_spin_orbit_eV": 2.98, "least_direct_gap_with_spin_orbit_eV": 3.38}, "ground_state": {"method": "r²SCAN", "program": "dft", "energy_above_hull_meV_per_atom": 0, "band_gap_eV": 1.89, "band_gap_with_spin_orbit_eV": 1.92, "magnetic_order": "none"}, "run_times": {"this_property": ["HSE06 single point with band energies, 2 runs (10 atoms): 10 s (3×3×3 k-mesh, bands at 1 k-point) and 29 s (4×4×4 k-mesh, bands at 2 k-points) on 16 vCPUs (Intel Xeon).", "HSE06+SOC single point with band energies (10 atoms, 3×3×3 k-mesh, bands at 1 k-point): 3.3 min on 32 vCPUs (Intel Xeon).", "Together these used 1.9 vCPU-hours."]}}